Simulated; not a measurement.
{"material": "F-43m SiC(110) on Pbcm TlF(100)", "family": "junctions of semiconductors and insulators", "design": {"substrate": "TlF", "film": "SiC", "fit": 1}, "method": "One abrupt interface between two stoichiometric slabs in vacuum, at 0 K, with the film strained to the substrate. Indices are on the axes of each space group's standard setting. Each crystal was relaxed beforehand in r²SCAN+rVV10 in VASP. The learned potential PET-MAD ranked its faces and endings, and with D3 chose the arrangement, and but for magnetic metals and some other magnets set the film's thinning and inner displacements and each slab's far face, which DFT holds as they are. r²SCAN+rVV10 in our DFT code (PAW, 480 eV, dipole correction) relaxed up to 6 Å on each side of the interface, and the same atoms of each slab alone, for up to three pairs of endings. The values are those of the pair with the highest work of separation less the cost of its two cuts, which is the potential's less what the bare slabs gain in DFT. Band edges are those of the unstrained bulk crystals in HSE06, plus any spin–orbit shift from r²SCAN in VASP, lined up by the atoms' potentials in each slab's middle, and followed to the interface along any field there.", "check_against_measurements": {"summary": "The valence offsets were compared with published measurements on 103 pairs, whatever face was measured, and the conduction offsets on 40, many of them derived from measured gaps. They were 0.91 and 0.93 eV off (root mean square). Half of the valence offsets were within 0.38 eV, but 19 missed by over 1 eV, and the worst by 3.9 eV. Sorted afterwards, those with a face that is said to be made neutral by a partly filled plane, or with a warning of a field, did no better than predicting no change, and those with a gap of over 6 eV were about 1.2 eV off. The work and the dipole are unchecked. About a fifth of the library was added after this comparison: most of its magnets, ordered alloys and semimetals, every crystal of over 24 atoms, and those with Pr, Nd or a noble gas.", "properties": {"valence offset": {"bar": "missed, with a mean error in a change of 0.92 eV, against a bar of 0.35 and 1.76 for predicting no change", "least_change_taken_as_resolved": "0.95 eV"}, "conduction offset": {"bar": "missed, with a mean error in a change of 0.70 eV, against a bar of 0.35 and 1.42 for predicting no change", "least_change_taken_as_resolved": "0.95 eV"}}}, "known_limit": "Our DFT code often warns that a k-mesh, which is shifted off Γ, lacks the crystal's symmetry. For 107 bulk crystals with that warning, the HSE06 gaps were within 0.1 eV of VASP's. Its effect on the slabs is untested.", "warnings": ["Nothing tests how far the two crystals would react in time, or whether this interface could be grown. Other faces, endings or oxygen contents can give very different values."], "caution": "Some of these results are doubtful; see the notes after them.", "substrate": {"formula": "TlF", "space_group": "Pbcm", "lattice_lengths_A": [6.046, 5.356, 5.044], "face": "(100)", "cells_in_the_ending": 1, "outer_planes_before_relaxing": "Tl₂, F₂ at 0.8 Å, F₂ at 2.4 Å", "on_the_relaxed_bare_face": "each element's outermost atom lies at a depth of 0.0 Å for Tl and 0.8 Å for F", "hse06_gap_eV": 3.49, "r2scan_rvv10_gap_without_spin_orbit_coupling_eV": 3.12, "spin_orbit_coupling_included": true, "bare_ionisation_energy_eV": 6.1, "bare_electron_affinity_eV": 2.6}, "film": {"formula": "SiC", "space_group": "F-43m", "lattice_lengths_A": [4.35, 4.35, 4.35], "face": "(110)", "cells_in_the_ending": 1, "outer_planes_before_relaxing": "SiC, SiC at 1.5 Å", "on_the_relaxed_bare_face": "each element's outermost atom lies at a depth of 0.0 Å for C and 0.2 Å for Si", "note": "The lattice lengths are the unstrained crystal's, and the bare levels the strained film's.", "hse06_gap_eV": 2.22, "r2scan_rvv10_gap_without_spin_orbit_coupling_eV": 1.68, "spin_orbit_coupling_included": false, "bare_ionisation_energy_eV": 6.75, "bare_electron_affinity_eV": 4.52}, "fit": "6 cells of SiC(110) on 3 of TlF(100), with [1-1-2] along [010], in 81.0 Å² and 216 atoms; the film is strained by +0.5% and +0.4% in the plane and +0.0% along its normal", "values": {"valence_offset_eV": 0.87, "conduction_offset_eV": -0.4, "work_of_separation_J_per_m2": 0.78, "shortest_distance_across_A": 1.66, "interface_dipole_eV": 1.52, "alignment": "straddling (type I), with the lower conduction edge in SiC and the higher valence edge in SiC"}, "standard_errors": {}, "definitions": {"valence_offset_eV": "The film's valence edge less the substrate's.", "conduction_offset_eV": "The film's conduction edge less the substrate's.", "work_of_separation_J_per_m2": "The energy to part the interface into two relaxed slabs, with the film still strained.", "shortest_distance_across_A": "The shortest distance between an atom of the substrate and one of the film.", "interface_dipole_eV": "How far joining raises the film's levels against the substrate's, from where a common vacuum level puts them."}, "search": ["the learned potential PET-MAD, with D3's dispersion, relaxed 32 placings, and has a work of separation of 0.78 J/m² for this one", "TlF ends, before relaxing and in one cell of its face, in Tl₂, F₂ at 0.8 Å, F₂ at 2.4 Å", "SiC ends, before relaxing and in one cell of its face, in SiC, SiC at 1.5 Å"], "other_endings": [], "bonding": "shortest distance across 1.66 Å (Si–F, the film's atom first); contacts within 1.17 times their covalent radii and 0.7 Å of both atoms' shortest: Si–F 1.2 per nm² at 1.66 Å, Si–Tl 3.7 per nm² at 2.85–2.95 Å", "structure": {"cell_A": [[0.0, 5.356, 0.0], [-15.131, 0.0, 0.0], [0.0, 0.0, 48.0]], "symbols": "Tl Tl F F F F Tl Tl Tl Tl F F F F Tl Tl Tl Tl F F F F Tl Tl Tl Tl F F F F Tl Tl Tl Tl F F F F Tl Tl Tl Tl F F F F Tl Tl Tl Tl F F F F Tl Tl Tl Tl F F F F Tl Tl Tl Tl F F F F Tl Tl Si C Si C Si C Si C Si C Si C Si C Si C Si C Si C Si C Si C Si C Si C Si C Si C Si C Si C Si C Si C Si C Si C Si C Si C Si C Si C Si C Si C Si C Si C Si C Si C Si C Si C Si C Si C Si C Si C Si C Si C Si C Si C Si C Si C Si C Si C Si C Si C Si C Si C Si C Si C Si C Si C Si C Si C Si C Si C Si C Si C Si C Si C Si C Si C Si C Si C Si C Si C Si C Si C Si C Si C", "substrate_atoms": 72, "positions_from_the_learned_potential_A": [[-8.82, 2.63, 6.55], [-6.3, 0.07, 6.55], [-8.82, 5.04, 7.31], [-6.3, 3.02, 7.31], [-6.31, 0.34, 8.97], [-8.83, 2.35, 8.98], [-6.31, 2.74, 9.73], [-8.83, 5.29, 9.73], [-8.83, 2.61, 12.65], [-6.3, 0.07, 12.65], [-8.83, 5.02, 13.4], [-6.3, 3.01, 13.4], [-6.3, 0.34, 15.07], [-8.83, 2.34, 15.07], [-6.3, 2.75, 15.82], [-8.83, 5.29, 15.82], [-8.86, 2.57, 18.62], [-6.16, 5.2, 18.49], [-8.74, 5.05, 19.08], [-6.37, 2.85, 19.09], [-6.19, 0.07, 23.26], [-8.94, 2.61, 21.08], [-6.24, 2.49, 21.89], [-8.75, 5.31, 21.63], [-3.78, 2.63, 6.55], [-1.26, 0.07, 6.55], [-3.78, 5.04, 7.31], [-1.26, 3.02, 7.31], [-1.26, 0.34, 8.97], [-3.79, 2.35, 8.98], [-1.26, 2.74, 9.73], [-3.78, 5.29, 9.73], [-3.78, 2.61, 12.65], [-1.26, 0.07, 12.65], [-3.78, 5.02, 13.4], [-1.26, 3.01, 13.4], [-1.26, 0.34, 15.07], [-3.78, 2.34, 15.07], [-1.26, 2.75, 15.82], [-3.78, 5.29, 15.82], [-3.72, 2.32, 19.05], [-1.33, 5.21, 19.12], [-3.96, 4.66, 19.75], [-1.24, 2.77, 19.89], [-1.14, 5.22, 21.5], [-3.73, 1.71, 21.43], [-1.06, 2.54, 22.29], [-3.54, 4.87, 22.41], [-13.87, 2.63, 6.55], [-11.35, 0.07, 6.55], [-13.87, 5.04, 7.31], [-11.35, 3.02, 7.31], [-11.35, 0.34, 8.97], [-13.87, 2.35, 8.98], [-11.35, 2.74, 9.73], [-13.87, 5.29, 9.73], [-13.87, 2.61, 12.65], [-11.35, 0.07, 12.65], [-13.87, 5.02, 13.4], [-11.35, 3.01, 13.4], [-11.35, 0.34, 15.07], [-13.87, 2.34, 15.07], [-11.35, 2.75, 15.82], [-13.87, 5.29, 15.82], [-13.93, 2.65, 18.89], [-11.4, 0.13, 18.7], [-13.83, 5.13, 19.73], [-11.44, 3.12, 19.48], [-11.26, 0.53, 21.15], [-13.83, 2.45, 21.31], [-11.24, 2.97, 21.87], [-13.62, 0.13, 22.09], [-9.31, 3.69, 41.22], [-8.52, 2.13, 41.45], [-9.18, 1.2, 39.99], [-8.53, 4.79, 39.96], [-9.18, 3.87, 38.38], [-8.55, 2.09, 38.41], [-9.17, 1.2, 36.87], [-8.54, 4.77, 36.87], [-9.18, 3.88, 35.34], [-8.54, 2.09, 35.34], [-9.18, 1.2, 33.8], [-8.54, 4.77, 33.8], [-9.18, 3.88, 32.26], [-8.54, 2.09, 32.26], [-9.18, 1.2, 30.72], [-8.54, 4.77, 30.72], [-9.17, 3.88, 29.19], [-8.54, 2.1, 29.19], [-9.17, 1.19, 27.68], [-8.55, 4.76, 27.65], [-9.17, 3.87, 26.07], [-8.53, 2.11, 26.11], [-9.32, 0.99, 24.87], [-8.52, 4.79, 24.61], [-11.83, 0.12, 41.22], [-11.04, 3.92, 41.45], [-11.7, 2.99, 39.99], [-11.05, 1.22, 39.96], [-11.7, 0.3, 38.38], [-11.07, 3.88, 38.41], [-11.7, 2.99, 36.87], [-11.06, 1.2, 36.87], [-11.7, 0.31, 35.34], [-11.07, 3.88, 35.34], [-11.7, 2.98, 33.8], [-11.07, 1.2, 33.8], [-11.7, 0.31, 32.26], [-11.07, 3.88, 32.26], [-11.7, 2.98, 30.72], [-11.07, 1.2, 30.72], [-11.7, 0.3, 29.19], [-11.06, 3.88, 29.19], [-11.7, 2.97, 27.67], [-11.07, 1.19, 27.65], [-11.7, 0.29, 26.08], [-11.06, 3.88, 26.1], [-11.82, 2.8, 24.79], [-11.05, 1.21, 24.6], [-1.74, 3.69, 41.22], [-0.95, 2.13, 41.45], [-1.61, 1.2, 39.99], [-0.96, 4.79, 39.96], [-1.61, 3.87, 38.38], [-0.98, 2.09, 38.41], [-1.61, 1.2, 36.87], [-0.98, 4.77, 36.87], [-1.61, 3.88, 35.34], [-0.98, 2.09, 35.34], [-1.61, 1.2, 33.8], [-0.98, 4.77, 33.8], [-1.61, 3.88, 32.26], [-0.98, 2.09, 32.26], [-1.61, 1.2, 30.72], [-0.98, 4.77, 30.72], [-1.61, 3.88, 29.19], [-0.98, 2.1, 29.19], [-1.61, 1.2, 27.68], [-0.98, 4.78, 27.66], [-1.6, 3.9, 26.09], [-0.96, 2.13, 26.12], [-1.7, 1.07, 24.81], [-0.96, 4.81, 24.61], [-14.35, 1.91, 41.22], [-13.56, 0.35, 41.45], [-14.22, 4.77, 39.99], [-13.57, 3.01, 39.96], [-14.22, 2.09, 38.38], [-13.59, 0.31, 38.41], [-14.22, 4.77, 36.87], [-13.59, 2.99, 36.87], [-14.22, 2.09, 35.34], [-13.59, 0.31, 35.34], [-14.22, 4.77, 33.8], [-13.59, 2.99, 33.8], [-14.22, 2.09, 32.26], [-13.59, 0.31, 32.26], [-14.22, 4.77, 30.72], [-13.59, 2.99, 30.72], [-14.22, 2.09, 29.19], [-13.59, 0.31, 29.19], [-14.22, 4.76, 27.67], [-13.59, 2.98, 27.66], [-14.21, 2.09, 26.09], [-13.58, 0.32, 26.1], [-14.33, 4.61, 24.77], [-13.58, 3.0, 24.61], [-4.26, 0.12, 41.22], [-3.47, 3.92, 41.45], [-4.13, 2.99, 39.99], [-3.49, 1.22, 39.96], [-4.13, 0.3, 38.38], [-3.5, 3.88, 38.41], [-4.13, 2.99, 36.87], [-3.5, 1.2, 36.87], [-4.13, 0.31, 35.34], [-3.5, 3.88, 35.34], [-4.13, 2.98, 33.8], [-3.5, 1.2, 33.8], [-4.13, 0.31, 32.26], [-3.5, 3.88, 32.26], [-4.13, 2.98, 30.72], [-3.5, 1.2, 30.72], [-4.13, 0.31, 29.19], [-3.5, 3.88, 29.19], [-4.14, 2.99, 27.68], [-3.5, 1.21, 27.65], [-4.14, 0.32, 26.09], [-3.48, 3.91, 26.11], [-4.25, 2.83, 24.81], [-3.47, 1.24, 24.6], [-6.79, 1.91, 41.22], [-6.0, 0.35, 41.45], [-6.65, 4.77, 39.99], [-6.01, 3.01, 39.96], [-6.66, 2.09, 38.38], [-6.03, 0.31, 38.41], [-6.65, 4.77, 36.87], [-6.02, 2.99, 36.87], [-6.65, 2.09, 35.34], [-6.02, 0.31, 35.34], [-6.65, 4.77, 33.8], [-6.02, 2.99, 33.8], [-6.65, 2.09, 32.26], [-6.02, 0.31, 32.26], [-6.65, 4.77, 30.72], [-6.02, 2.99, 30.72], [-6.65, 2.09, 29.19], [-6.02, 0.31, 29.19], [-6.66, 4.77, 27.65], [-6.02, 2.99, 27.65], [-6.65, 2.09, 26.07], [-6.02, 0.32, 26.1], [-6.72, 4.7, 24.65], [-6.0, 3.03, 24.62]], "relaxed_positions_A": [[-8.82, 2.63, 6.55], [-6.3, 0.07, 6.55], [-8.82, 5.04, 7.31], [-6.3, 3.02, 7.31], [-6.31, 0.34, 8.97], [-8.83, 2.35, 8.98], [-6.31, 2.74, 9.73], [-8.83, 5.29, 9.73], [-8.83, 2.61, 12.65], [-6.3, 0.07, 12.65], [-8.83, 5.02, 13.4], [-6.3, 3.01, 13.4], [-6.3, 0.34, 15.07], [-8.83, 2.34, 15.07], [-6.3, 2.75, 15.82], [-8.83, 5.29, 15.82], [-8.87, 2.59, 18.63], [-6.15, 5.26, 18.61], [-8.82, 5.04, 19.06], [-6.4, 2.93, 19.1], [-6.19, 0.04, 23.22], [-8.99, 2.68, 21.1], [-6.21, 2.45, 21.93], [-8.79, 5.36, 21.59], [-3.78, 2.63, 6.55], [-1.26, 0.07, 6.55], [-3.78, 5.04, 7.31], [-1.26, 3.02, 7.31], [-1.26, 0.34, 8.97], [-3.79, 2.35, 8.98], [-1.26, 2.74, 9.73], [-3.78, 5.29, 9.73], [-3.78, 2.61, 12.65], [-1.26, 0.07, 12.65], [-3.78, 5.02, 13.4], [-1.26, 3.01, 13.4], [-1.26, 0.34, 15.07], [-3.78, 2.34, 15.07], [-1.26, 2.75, 15.82], [-3.78, 5.29, 15.82], [-3.73, 2.33, 19.06], [-1.36, 5.21, 19.13], [-3.92, 4.62, 19.78], [-1.24, 2.75, 19.89], [-1.16, 5.19, 21.48], [-3.71, 1.61, 21.41], [-1.07, 2.55, 22.28], [-3.48, 4.86, 22.52], [-13.87, 2.63, 6.55], [-11.35, 0.07, 6.55], [-13.87, 5.04, 7.31], [-11.35, 3.02, 7.31], [-11.35, 0.34, 8.97], [-13.87, 2.35, 8.98], [-11.35, 2.74, 9.73], [-13.87, 5.29, 9.73], [-13.87, 2.61, 12.65], [-11.35, 0.07, 12.65], [-13.87, 5.02, 13.4], [-11.35, 3.01, 13.4], [-11.35, 0.34, 15.07], [-13.87, 2.34, 15.07], [-11.35, 2.75, 15.82], [-13.87, 5.29, 15.82], [-13.94, 2.68, 18.88], [-11.43, 0.17, 18.69], [-13.84, 5.14, 19.78], [-11.45, 3.18, 19.53], [-11.32, 0.63, 21.11], [-13.84, 2.42, 21.27], [-11.29, 3.02, 21.89], [-13.62, 0.16, 22.11], [-9.3, 3.69, 41.2], [-8.51, 2.13, 41.44], [-9.17, 1.2, 39.98], [-8.52, 4.79, 39.94], [-9.17, 3.87, 38.37], [-8.54, 2.09, 38.4], [-9.17, 1.2, 36.86], [-8.54, 4.77, 36.85], [-9.17, 3.87, 35.32], [-8.54, 2.09, 35.32], [-9.17, 1.2, 33.78], [-8.54, 4.77, 33.78], [-9.17, 3.87, 32.25], [-8.54, 2.09, 32.25], [-9.17, 1.2, 30.71], [-8.54, 4.77, 30.71], [-9.16, 3.88, 29.17], [-8.53, 2.09, 29.17], [-9.17, 1.18, 27.65], [-8.54, 4.76, 27.63], [-9.16, 3.87, 26.05], [-8.52, 2.1, 26.08], [-9.3, 1.0, 24.83], [-8.52, 4.78, 24.58], [-11.82, 0.12, 41.2], [-11.03, 3.91, 41.44], [-11.69, 2.98, 39.98], [-11.04, 1.22, 39.94], [-11.69, 0.3, 38.37], [-11.06, 3.87, 38.4], [-11.69, 2.98, 36.86], [-11.06, 1.2, 36.85], [-11.69, 0.3, 35.32], [-11.06, 3.88, 35.32], [-11.69, 2.98, 33.78], [-11.06, 1.2, 33.78], [-11.69, 0.3, 32.25], [-11.06, 3.88, 32.25], [-11.69, 2.98, 30.71], [-11.06, 1.2, 30.71], [-11.69, 0.3, 29.17], [-11.06, 3.88, 29.17], [-11.69, 2.97, 27.64], [-11.06, 1.18, 27.63], [-11.69, 0.29, 26.05], [-11.05, 3.88, 26.08], [-11.8, 2.81, 24.76], [-11.04, 1.2, 24.57], [-1.73, 3.69, 41.2], [-0.95, 2.13, 41.44], [-1.6, 1.2, 39.98], [-0.96, 4.79, 39.94], [-1.6, 3.87, 38.37], [-0.97, 2.09, 38.4], [-1.6, 1.2, 36.86], [-0.97, 4.77, 36.85], [-1.6, 3.87, 35.32], [-0.97, 2.09, 35.32], [-1.6, 1.2, 33.78], [-0.97, 4.77, 33.78], [-1.6, 3.87, 32.25], [-0.97, 2.09, 32.25], [-1.6, 1.2, 30.71], [-0.97, 4.77, 30.71], [-1.6, 3.88, 29.17], [-0.97, 2.1, 29.17], [-1.6, 1.2, 27.65], [-0.97, 4.77, 27.64], [-1.6, 3.9, 26.06], [-0.95, 2.13, 26.1], [-1.67, 1.08, 24.77], [-0.95, 4.81, 24.58], [-14.34, 1.91, 41.2], [-13.56, 0.34, 41.44], [-14.21, 4.77, 39.98], [-13.57, 3.01, 39.94], [-14.21, 2.09, 38.37], [-13.58, 0.3, 38.4], [-14.21, 4.77, 36.86], [-13.58, 2.99, 36.85], [-14.21, 2.09, 35.32], [-13.58, 0.31, 35.32], [-14.21, 4.77, 33.78], [-13.58, 2.98, 33.78], [-14.21, 2.09, 32.25], [-13.58, 0.31, 32.25], [-14.21, 4.77, 30.71], [-13.58, 2.98, 30.71], [-14.21, 2.09, 29.17], [-13.58, 0.31, 29.17], [-14.21, 4.76, 27.64], [-13.58, 2.98, 27.64], [-14.2, 2.09, 26.06], [-13.57, 0.32, 26.08], [-14.3, 4.62, 24.73], [-13.57, 2.99, 24.58], [-4.26, 0.12, 41.2], [-3.47, 3.91, 41.44], [-4.13, 2.98, 39.98], [-3.48, 1.22, 39.94], [-4.13, 0.3, 38.37], [-3.5, 3.87, 38.4], [-4.12, 2.98, 36.86], [-3.49, 1.2, 36.85], [-4.12, 0.3, 35.32], [-3.49, 3.88, 35.32], [-4.12, 2.98, 33.78], [-3.49, 1.2, 33.78], [-4.12, 0.3, 32.25], [-3.49, 3.88, 32.25], [-4.12, 2.98, 30.71], [-3.49, 1.2, 30.71], [-4.13, 0.31, 29.17], [-3.49, 3.88, 29.17], [-4.13, 2.98, 27.64], [-3.49, 1.2, 27.63], [-4.13, 0.32, 26.06], [-3.48, 3.91, 26.07], [-4.23, 2.85, 24.74], [-3.45, 1.24, 24.57], [-6.78, 1.91, 41.2], [-5.99, 0.34, 41.44], [-6.65, 4.77, 39.98], [-6.0, 3.01, 39.94], [-6.65, 2.09, 38.37], [-6.02, 0.3, 38.4], [-6.65, 4.77, 36.86], [-6.01, 2.99, 36.85], [-6.65, 2.09, 35.32], [-6.01, 0.31, 35.32], [-6.65, 4.77, 33.78], [-6.01, 2.98, 33.78], [-6.65, 2.09, 32.25], [-6.01, 0.31, 32.25], [-6.65, 4.77, 30.71], [-6.01, 2.98, 30.71], [-6.64, 2.09, 29.16], [-6.02, 0.31, 29.17], [-6.65, 4.77, 27.62], [-6.02, 2.98, 27.63], [-6.64, 2.08, 26.05], [-6.01, 0.32, 26.08], [-6.71, 4.69, 24.63], [-6.0, 3.01, 24.58]], "largest_force_eV_per_A": 0.024}, "notes_on_the_results": {"warnings": ["Alone, the slab of SiC has states deep in its gap, as a face that isn't fully reconstructed does. Its bare levels, the dipole and the work may therefore be far from a real surface's, and so may the line-up where the crystals hardly bond.", "The joined cell has rearranged, moving an atom of F in TlF by 2.1 Å, and another search could end elsewhere."]}, "run_times": ["structure search with the learned potential PET-MAD and D3 (216 atoms): 864 s on 16 vCPUs (AMD EPYC).", "r²SCAN+rVV10 potentials and edges of a bulk crystal in our DFT code, 2 runs (2 to 8 atoms): 4 to 6 s each on 16 vCPUs (AMD EPYC, Intel Xeon).", "HSE06 band edges of a bulk crystal in our DFT code, 2 runs (2 to 8 atoms): 8 s each on 16 vCPUs (AMD EPYC, Intel Xeon).", "r²SCAN+rVV10 relaxation of a slab in our DFT code, 3 runs (72 to 216 atoms): 53 to 617 s each on 16 vCPUs (AMD EPYC, Intel Xeon).", "r²SCAN+rVV10 single point of a slab in our DFT code, 3 runs (72 to 216 atoms): 80 to 255 s each on 16 vCPUs (AMD EPYC, Intel Xeon)."]}